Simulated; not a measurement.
{"formula": "RuRh5Al6", "space_group": "Immm", "property": "plasma frequency and Fermi velocity", "method": {"name": "r²SCAN", "program": "The DFT code and BoltzTraP2 26.3.1", "known_error": "In our tests on 28 metals, its plasma frequencies missed the measured ones by 13% in the median and were mostly too high, most of all in the magnets Fe and FeSn, at 1.7 and 2.6 times the measured."}, "notes": ["BoltzTraP2 interpolated the bands from 578 irreducible k-points. The sums over the Fermi surface are at 300 K, without spin–orbit coupling. The plasma frequency is Drude's, unscreened. All electrons are taken to have one mean free path λ, which isn't calculated. Correlations that make electrons heavier are left out."], "values": {"plasma_frequency_eV": 4.25, "rms_fermi_velocity_1e5_m_per_s": 7.8, "resistivity_times_mean_free_path_1e-16_ohm_m2": 25.5, "lowest_plasma_frequency_eV": 4.14, "highest_plasma_frequency_eV": 4.46, "resistivity_times_mean_free_path_along_best_axis_1e-16_ohm_m2": 23.8, "resistivity_times_mean_free_path_along_worst_axis_1e-16_ohm_m2": 27.0}, "structure": {"cell": {"a": 4.206, "b": 5.958, "c": 12.613}, "sites": [["Ru", "2a", 0, 0, 0], ["Rh", "2d", 0.5, 0, 0.5], ["Rh", "4i", 0, 0, 0.3333], ["Rh", "4j", 0.5, 0, 0.1692], ["Al", "4h", 0, 0.2536, 0.5], ["Al", "8l", 0, 0.2481, 0.1652]], "relaxed_in": "r²SCAN", "starting_structure": "a guess, made by putting other elements into another crystal's structure, and relaxing or resizing it with learned potentials"}, "ground_state": {"method": "r²SCAN", "program": "dft", "energy_above_hull_meV_per_atom": 0, "magnetic_order": "none"}, "notes_on_the_results": {"notes": ["The plasma frequency is 4.46 eV along a, 4.15 along b and 4.14 along c, with a root mean square of 4.25. On their own k-mesh, these sums have 0.15 states per eV and atom at the Fermi level.", "The resistivity times λ is 23.8 × 10⁻¹⁶ Ω m² along a, 25.8 along b and 27.0 along c, with a harmonic mean of 25.5."]}, "run_times": {"this_property": ["r²SCAN single point with band energies, 5 runs (12 atoms, 320 k-points): from 10 s (bands at 93 k-points) to 18 s (bands at 578 k-points) on 16 vCPUs (AMD EPYC), summing to 71 s.", "BoltzTraP2, band interpolation and Boltzmann transport, 3 runs (12 atoms, 6 bands): from 9 s (93 irreducible k-points) to 15 s (578 irreducible k-points) on 4 vCPUs (AMD EPYC), summing to 35 s.", "Together these used 21 vCPU-minutes."]}}